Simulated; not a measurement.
{"material": "Fm-3m Rh₂P(110) on Pnma Ca₂GeO₄(010)", "family": "metals on semiconductors and insulators", "design": {"substrate": "Ca2GeO4", "film": "Rh2P", "fit": 1}, "method": "One abrupt interface between two stoichiometric slabs in vacuum, at 0 K, with the film strained to the substrate. Indices are on the axes of each space group's standard setting. Each crystal was relaxed beforehand in r²SCAN+rVV10 in VASP. The learned potential PET-MAD ranked its faces and endings, and with D3 chose the arrangement, and but for magnetic metals and some other magnets set the film's thinning and inner displacements and each slab's far face, which DFT holds as they are. r²SCAN+rVV10 in our DFT code (PAW, 480 eV, dipole correction) relaxed up to 6 Å on each side of the interface, and the same atoms of each slab alone, for up to three pairs of endings. The values are those of the pair with the highest work of separation less the cost of its two cuts, which is the potential's less what the bare slabs gain in DFT. Band edges are those of the unstrained bulk crystals in HSE06, plus any spin–orbit shift from r²SCAN in VASP, lined up by the atoms' potentials in each slab's middle, and followed to the interface along any field there.", "check_against_measurements": {"summary": "The barriers were compared with published measurements on 249 pairs, whatever face was measured and with a pair's two barriers related by its measured gap, and were 0.45 eV off for electrons and 0.53 for holes (root mean square), with the largest misses on wide gaps. Their differences between two substrates under one metal beat predicting none, though for electrons only narrowly without the gaps of over 5 eV, but those between two metals on one substrate didn't: they were 0.44 eV off against 0.38, though 70% of those measured at 0.2 eV or more had the right sign. The works were compared with those of 62 pairs, mostly from liquid drops on ceramics or glass and then raised by 28% (the median by which the solid metals' calculated surface energies exceed their liquids' measured surface tensions), and were 0.76 J/m² too high on average, most of all on nitrides, SiC and diamond, and their differences were worse than predicting none (1.04 against 0.54 J/m²). The dipole is unchecked. Where two metals' barriers were calculated to differ by 0.65 eV or more, the measured difference was typically a third of that, so a ranking of metals is the calculation's, and may not hold in real contacts. The 25 electron barriers that were calculated at 0.6 eV or less, with 1.5 eV or more for holes, were 0.5 eV too low on average. About a fifth of the library was added after this comparison: most of its magnets, ordered alloys and semimetals, every crystal of over 24 atoms, and those with Pr, Nd or a noble gas. Eleven electron barriers with those metals, seven of them Cr's, were then 0.77 eV off, or 0.43 without Cr on BN, which was 2.2 eV too low. Three more were stopped unfinished.", "properties": {"electron barrier": {"bar": "missed, with an error in a change of substrate of 0.63 eV, against a bar of 0.40 and 1.31 for predicting no change", "least_change_taken_as_resolved": "0.65 eV"}, "hole barrier": {"bar": "missed, with an error in a change of substrate of 0.80 eV, against a bar of 0.40 and 1.71 for predicting no change", "least_change_taken_as_resolved": "0.8 eV"}}, "failed": {"a barrier's change between two metals on one substrate": "an error of 0.44 eV, against a bar of 0.40 and 0.38 for predicting no change", "work of separation": "an error in a change of 1.04 J/m², against a bar of 0.45 and 0.54 for predicting no change"}}, "known_limit": "Against measurements of liquid metals on crystals with a gap, this method's works of separation did worse than predicting no change. They are those of ideal, clean faces, and can be many times the measured ones, above all on diamond, SiC and nitrides.", "warnings": ["Only those faces of Ca₂GeO₄ that have small cells were tried, so it may have one of lower energy.", "Nothing tests how far the two crystals would react in time, or whether this interface could be grown. Other faces, endings or oxygen contents can give very different values."], "caution": "Some of these results are doubtful; see the notes after them.", "substrate": {"formula": "Ca2GeO4", "space_group": "Pnma", "lattice_lengths_A": [11.354, 6.769, 5.237], "face": "(010)", "cells_in_the_ending": 1, "outer_planes_before_relaxing": "CaO₂, Ca₂Ge₂O₄ at 1.7 Å (the cut goes through a plane of Ca₂O₄, and leaves it partly filled, with CaO₂)", "on_the_relaxed_bare_face": "each element's outermost atom lies at a depth of 0.0 Å for O, 0.0 Å for Ca and 1.4 Å for Ge", "hse06_gap_eV": 5.45, "r2scan_rvv10_gap_without_spin_orbit_coupling_eV": 4.23, "spin_orbit_coupling_included": true, "bare_ionisation_energy_eV": 6.72, "bare_electron_affinity_eV": 1.27}, "film": {"formula": "Rh2P", "space_group": "Fm-3m", "lattice_lengths_A": [5.498, 5.498, 5.498], "face": "(110)", "cells_in_the_ending": 1, "outer_planes_before_relaxing": "Rh₂P, Rh₂P at 1.9 Å", "on_the_relaxed_bare_face": "each element's outermost atom lies at a depth of 0.0 Å for P and 0.0 Å for Rh", "note": "The lattice lengths are the unstrained crystal's, and the bare levels the strained film's.", "bare_work_function_eV": 4.95}, "fit": "3 cells of Rh₂P(110) on 1 of Ca₂GeO₄(010), with [001] along [001], in 59.5 Å² and 138 atoms; the film is strained by −2.6% and −4.8% in the plane and +3.2% along its normal", "values": {"electron_barrier_eV": 1.88, "hole_barrier_eV": 3.58, "work_of_separation_J_per_m2": 1.01, "shortest_distance_across_A": 2.12, "interface_dipole_eV": 1.8}, "standard_errors": {}, "definitions": {"electron_barrier_eV": "The substrate's conduction edge less the Fermi level.", "hole_barrier_eV": "The Fermi level less the substrate's valence edge.", "work_of_separation_J_per_m2": "The energy to part the interface into two relaxed slabs, with the film still strained.", "shortest_distance_across_A": "The shortest distance between an atom of the substrate and one of the film.", "interface_dipole_eV": "How far joining raises the film's levels against the substrate's, from where a common vacuum level puts them."}, "search": ["the learned potential PET-MAD, with D3's dispersion, relaxed 32 placings, and has a work of separation of 1.12 J/m² for this one", "Ca₂GeO₄ ends, before relaxing and in one cell of its face, in CaO₂, Ca₂Ge₂O₄ at 1.7 Å (the cut goes through a plane of Ca₂O₄, and leaves it partly filled, with CaO₂)", "Rh₂P ends, before relaxing and in one cell of its face, in Rh₂P, Rh₂P at 1.9 Å"], "other_endings": [], "bonding": "shortest distance across 2.12 Å (Rh–O, the film's atom first); contacts within 1.17 times their covalent radii and 0.7 Å of both atoms' shortest: Rh–O 3.4 per nm² at 2.12–2.20 Å, Rh–Ca 3.4 per nm² at 2.95–3.07 Å, P–Ca 1.7 per nm² at 3.13 Å", "structure": {"cell_A": [[5.237, 0.0, 0.0], [0.0, 11.354, 0.0], [0.0, 0.0, 44.8]], "symbols": "Ca O O Ca Ca Ge Ge O O O O O O Ca Ca O O Ca Ca Ge Ge O O O O O O Ca Ca O O Ca Ca Ge Ge O O O O O O Ca Ca O O Ca Ca Ge Ge O O O O O O Ca Ca O O Ca Ca Ge Ge O O O O O O Ca Ca O O Ca Ca Ge Ge O O O O O O Ca Rh Rh P Rh Rh P Rh Rh P Rh Rh P Rh Rh P Rh Rh P Rh Rh P Rh Rh P Rh Rh P Rh Rh P Rh Rh P Rh Rh P Rh Rh P Rh Rh P Rh Rh P Rh Rh P Rh Rh P Rh Rh P", "substrate_atoms": 84, "positions_from_the_learned_potential_A": [[4.99, 0.56, 6.76], [4.71, 2.89, 7.17], [3.81, 9.83, 6.72], [2.7, 2.63, 8.53], [5.11, 8.16, 8.14], [5.04, 4.38, 8.13], [2.89, 10.29, 8.12], [3.56, 0.56, 8.4], [4.4, 6.03, 7.92], [1.52, 4.49, 8.3], [1.13, 10.41, 8.02], [3.62, 9.38, 9.47], [4.14, 3.94, 9.65], [2.71, 5.81, 9.62], [5.2, 11.23, 9.92], [1.4, 1.78, 10.18], [1.08, 7.64, 10.09], [2.65, 8.81, 11.56], [5.23, 3.23, 11.52], [0.38, 6.78, 11.48], [2.24, 1.06, 11.55], [1.51, 10.79, 11.56], [1.18, 5.2, 11.46], [3.87, 6.77, 11.5], [3.98, 1.03, 11.52], [1.13, 7.54, 12.92], [1.49, 1.86, 12.92], [0.0, 0.0, 13.21], [2.62, 5.68, 13.21], [4.11, 3.81, 13.5], [3.75, 9.49, 13.5], [2.58, 2.51, 14.9], [0.04, 8.18, 14.9], [4.88, 4.58, 14.9], [2.98, 10.26, 14.9], [3.73, 0.53, 14.9], [4.13, 6.2, 14.9], [1.39, 4.62, 14.9], [1.23, 10.3, 14.9], [3.75, 9.49, 16.3], [4.11, 3.81, 16.3], [2.62, 5.68, 16.59], [0.0, 0.0, 16.59], [1.49, 1.86, 16.89], [1.13, 7.54, 16.89], [2.66, 8.85, 18.29], [5.2, 3.17, 18.29], [0.36, 6.77, 18.29], [2.26, 1.09, 18.29], [1.51, 10.83, 18.29], [1.11, 5.15, 18.29], [3.85, 6.73, 18.29], [4.0, 1.05, 18.29], [1.13, 7.54, 19.69], [1.49, 1.86, 19.69], [0.0, 0.0, 19.98], [2.62, 5.68, 19.98], [4.11, 3.81, 20.27], [3.75, 9.49, 20.27], [2.59, 2.44, 21.69], [0.04, 8.23, 21.57], [4.88, 4.58, 21.64], [3.0, 10.26, 21.7], [3.8, 0.49, 21.74], [4.19, 6.23, 21.61], [1.39, 4.58, 21.64], [1.26, 10.31, 21.71], [3.71, 9.46, 23.12], [4.04, 3.87, 23.03], [2.61, 5.82, 23.18], [0.04, 11.22, 23.57], [1.5, 1.66, 23.69], [1.12, 7.67, 23.54], [2.65, 8.89, 25.13], [0.02, 3.07, 24.78], [0.31, 6.77, 24.81], [2.38, 1.23, 25.2], [1.67, 11.01, 25.66], [0.98, 5.14, 24.68], [3.81, 6.74, 24.95], [4.08, 1.14, 24.96], [1.29, 7.38, 26.14], [2.02, 2.74, 26.13], [2.5, 5.21, 26.32], [3.7, 5.11, 38.08], [1.02, 1.32, 38.08], [2.35, 3.22, 38.08], [1.05, 3.22, 36.1], [3.66, 3.22, 36.1], [4.97, 1.33, 36.12], [3.68, 1.33, 34.12], [1.04, 5.11, 34.12], [2.36, 3.22, 34.12], [1.06, 3.21, 32.12], [3.66, 3.21, 32.14], [4.97, 1.32, 32.14], [3.68, 1.32, 30.17], [1.05, 1.3, 30.14], [2.37, 3.21, 30.11], [1.15, 3.17, 28.08], [3.74, 3.19, 28.18], [5.01, 1.28, 28.21], [3.7, 8.9, 38.08], [1.02, 5.11, 38.08], [2.35, 7.0, 38.08], [1.05, 7.0, 36.1], [3.66, 7.0, 36.1], [4.97, 5.11, 36.12], [3.68, 5.11, 34.12], [1.04, 8.9, 34.12], [2.36, 7.01, 34.12], [1.06, 7.01, 32.12], [3.66, 7.0, 32.13], [4.98, 5.11, 32.13], [3.68, 5.09, 30.15], [1.05, 5.1, 30.13], [2.37, 7.01, 30.13], [1.11, 7.03, 28.17], [3.74, 7.04, 28.27], [5.02, 5.09, 28.18], [3.7, 1.33, 38.08], [1.02, 8.89, 38.08], [2.35, 10.79, 38.08], [1.05, 10.79, 36.1], [3.66, 10.79, 36.1], [4.97, 8.9, 36.12], [3.68, 8.9, 34.12], [1.04, 1.33, 34.12], [2.36, 10.79, 34.12], [1.06, 10.79, 32.14], [3.65, 10.79, 32.15], [4.97, 8.91, 32.14], [3.67, 8.92, 30.19], [1.04, 8.94, 30.14], [2.36, 10.8, 30.1], [1.13, 10.79, 27.93], [3.67, 10.79, 28.17], [4.98, 8.96, 28.21]], "relaxed_positions_A": [[4.99, 0.56, 6.76], [4.71, 2.89, 7.17], [3.81, 9.83, 6.72], [2.7, 2.63, 8.53], [5.11, 8.16, 8.14], [5.04, 4.38, 8.13], [2.89, 10.29, 8.12], [3.56, 0.56, 8.4], [4.4, 6.03, 7.92], [1.52, 4.49, 8.3], [1.13, 10.41, 8.02], [3.62, 9.38, 9.47], [4.14, 3.94, 9.65], [2.71, 5.81, 9.62], [5.2, 11.23, 9.92], [1.4, 1.78, 10.18], [1.08, 7.64, 10.09], [2.65, 8.81, 11.56], [5.23, 3.23, 11.52], [0.38, 6.78, 11.48], [2.24, 1.06, 11.55], [1.51, 10.79, 11.56], [1.18, 5.2, 11.46], [3.87, 6.77, 11.5], [3.98, 1.03, 11.52], [1.13, 7.54, 12.92], [1.49, 1.86, 12.92], [0.0, 0.0, 13.21], [2.62, 5.68, 13.21], [4.11, 3.81, 13.5], [3.75, 9.49, 13.5], [2.58, 2.51, 14.9], [0.04, 8.18, 14.9], [4.88, 4.58, 14.9], [2.98, 10.26, 14.9], [3.73, 0.53, 14.9], [4.13, 6.2, 14.9], [1.39, 4.62, 14.9], [1.23, 10.3, 14.9], [3.75, 9.49, 16.3], [4.11, 3.81, 16.3], [2.62, 5.68, 16.59], [0.0, 0.0, 16.59], [1.49, 1.86, 16.89], [1.13, 7.54, 16.89], [2.66, 8.85, 18.29], [5.2, 3.17, 18.29], [0.36, 6.77, 18.29], [2.26, 1.09, 18.29], [1.51, 10.83, 18.29], [1.11, 5.15, 18.29], [3.85, 6.73, 18.29], [4.0, 1.05, 18.29], [1.13, 7.54, 19.69], [1.49, 1.86, 19.69], [0.0, 0.0, 19.98], [2.62, 5.68, 19.98], [4.11, 3.81, 20.27], [3.75, 9.49, 20.27], [2.6, 2.45, 21.7], [0.04, 8.24, 21.59], [4.88, 4.6, 21.64], [3.0, 10.28, 21.7], [3.81, 0.5, 21.72], [4.17, 6.24, 21.6], [1.38, 4.6, 21.64], [1.26, 10.32, 21.7], [3.72, 9.46, 23.11], [4.04, 3.88, 23.02], [2.61, 5.82, 23.2], [0.07, 11.22, 23.58], [1.5, 1.68, 23.64], [1.12, 7.67, 23.54], [2.65, 8.89, 25.1], [0.04, 3.08, 24.77], [0.32, 6.77, 24.84], [2.39, 1.25, 25.15], [1.7, 11.01, 25.58], [0.99, 5.14, 24.69], [3.83, 6.73, 24.96], [4.09, 1.17, 24.91], [1.31, 7.39, 26.16], [2.01, 2.74, 26.09], [2.51, 5.2, 26.35], [3.66, 5.08, 38.2], [0.99, 1.3, 38.2], [2.32, 3.19, 38.2], [1.02, 3.19, 36.22], [3.63, 3.19, 36.22], [4.94, 1.3, 36.24], [3.64, 1.3, 34.24], [1.0, 5.08, 34.24], [2.32, 3.19, 34.24], [1.02, 3.18, 32.21], [3.62, 3.19, 32.24], [4.94, 1.3, 32.23], [3.63, 1.28, 30.26], [0.99, 1.28, 30.18], [2.32, 3.17, 30.19], [1.13, 3.14, 28.07], [3.72, 3.2, 28.34], [4.96, 1.26, 28.24], [3.66, 8.87, 38.2], [0.99, 5.08, 38.2], [2.32, 6.98, 38.2], [1.02, 6.98, 36.22], [3.63, 6.98, 36.22], [4.94, 5.09, 36.24], [3.64, 5.08, 34.24], [1.0, 8.87, 34.24], [2.32, 6.98, 34.24], [1.01, 6.98, 32.21], [3.62, 6.98, 32.25], [4.94, 5.08, 32.22], [3.62, 5.08, 30.27], [0.99, 5.05, 30.18], [2.3, 6.98, 30.22], [1.09, 6.99, 28.23], [3.7, 6.98, 28.37], [5.01, 5.06, 28.22], [3.66, 1.3, 38.2], [0.99, 8.87, 38.2], [2.32, 10.76, 38.2], [1.02, 10.76, 36.22], [3.63, 10.76, 36.22], [4.94, 8.87, 36.24], [3.64, 8.87, 34.24], [1.0, 1.3, 34.24], [2.32, 10.76, 34.24], [1.02, 10.77, 32.22], [3.61, 10.77, 32.25], [4.93, 8.88, 32.23], [3.6, 8.89, 30.28], [0.97, 8.92, 30.19], [2.3, 10.77, 30.18], [1.07, 10.76, 28.01], [3.62, 10.76, 28.28], [4.93, 8.92, 28.25]], "largest_force_eV_per_A": 0.028}, "notes_on_the_results": {"warnings": ["Ca₂GeO₄'s bare levels, and so the dipole, are those of its partly filled plane, and may be far from a real surface's. So may the line-up, where the crystals hardly bond."]}, "run_times": ["structure search with the learned potential PET-MAD and D3 (138 atoms): 429 s on 16 vCPUs (AMD EPYC).", "r²SCAN+rVV10 potentials and edges of a bulk crystal in our DFT code (28 atoms): 8 s on 16 vCPUs (AMD EPYC).", "HSE06 band edges of a bulk crystal in our DFT code (28 atoms): 22 s on 60 vCPUs (AMD EPYC).", "r²SCAN+rVV10 relaxation of a slab in our DFT code, 3 runs (54 to 138 atoms): 65 to 1,491 s each on 16 vCPUs (AMD EPYC, Intel Xeon).", "r²SCAN+rVV10 single point of a slab in our DFT code, 3 runs (54 to 138 atoms): 56 to 888 s each on 16 vCPUs (AMD EPYC, Intel Xeon)."]}